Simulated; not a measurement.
{"title": "Ordered monolayers of R–PO(OH)₂ (R = 11-hydroxyundecyl) on bare W(110)", "method": "Plane-wave PAW DFT in VASP 6.6.1, at 0 K with no vibrations. rev-vdW-DF2 relaxed the structures, and r²SCAN+rVV10, optB88-vdW and BEEF-vdW are single points on those. The three vdW-DFs use VASP's recommended PAW datasets at 500 eV, and r²SCAN+rVV10 harder ones at 600 eV. The single points have real-space projectors, a dipole correction and on a metal a finer mesh of k-points than the relaxations. Smearing is Gaussian, of 0.15 eV on a metal and otherwise 0.03, and energies are extrapolated to none. At each density, rigid molecules with extended chains were packed from random starts, the learned potential PET-MAD-S with D3 relaxed and varied the best of those, and DFT relaxed the lowest few. The free molecule is the lowest of up to four conformers, with its chain extended. A second search on the potential began from the lowest arrangements of the heads and their protons that it had found with ethyl tails.", "known_errors": "This kind of calculation missed our marks against measured monolayers, each of which was compared at its measured density, or else at the one with the lowest energy per molecule. For 33 layers the change of work function was off by 0.5 to 0.6 eV (69 to 87%, by the functional), mostly too negative, which is about as poor as guessing one value. Only 8 of those were measured from a clean face, and there rev-vdW-DF2 was off by 0.4 eV (56%). The tilts of 22 were off by 23° (109%), mostly too large. The thicknesses of 13 were off by 18%, and the densities of 18 by 19%, both mostly too small. The energies are unchecked. A second, harder search of 55 random layers found a packing over 0.1 eV lower for 3 of them, by up to 0.3 eV (16%). It moved their changes of work function, which depend strongly on the packing, by about 0.14 eV (12%) on average, and by up to 1.6 eV. Finer k-points moved 16 layers' energies by at most 0.02 eV (0.3% on average). The layer is a perfect crystal with at most three molecules in its cell, on a flat face. So small a cell can space the heads unevenly, which overstates a layer's crowding. A real layer has disordered chains, domains and pinholes, and may rebuild the face, as thiolates do on Cu, Ag and Au by binding adatoms. The search started from the stated form of the head, with acidic protons free to move, so another form may be lower. No barrier to forming the layer, or to its falling apart, was calculated. The energies leave out the entropy that a gas loses on binding, and any solvent, so they don't by themselves say which density forms. ", "face": {"name": "bare W(110)", "made": "The slab was cut from the bulk crystal, with 4 atomic layers. The lowest 2 are held at the bulk's places. It keeps the lattice constants of r²SCAN+rVV10, and was relaxed again in each layer's own cell."}, "molecule": {"formula": "C₁₁H₂₅O₄P", "smiles": "OP(=O)(O)CCCCCCCCCCCO", "R": "11-hydroxyundecyl"}, "equation": "R–PO(OH)₂ → RPO₃H* + ½ H₂", "notation": "* marks what is on the face, and a negative energy is downhill from the clean face and the gas. A tilt is from the face's normal, and the thickness runs from the clean face's highest atom to each molecule's highest, both other than H, and is averaged over the cell's molecules. The change of work function is that of the vacuum level over the face, against that under the slab.", "layers": [{"molecules_per_nm²": 4.72, "area_per_molecule_Å²": 21.2, "molecules_in_the_cell": 1, "k_points": "9×10", "energy_of_the_equation_per_molecule_eV": {"rev-vdW-DF2": -3.78, "r²SCAN+rVV10": -4.02, "optB88-vdW": -4.25, "BEEF-vdW": -3.08}, "energy_per_area_in_rev-vdW-DF2_eV_per_nm²": -17.8, "change_of_work_function_eV": {"r²SCAN+rVV10": -4.11}, "work_function_of_the_clean_slab_eV": {"rev-vdW-DF2": 5.07, "r²SCAN+rVV10": 5.02, "optB88-vdW": 5.07, "BEEF-vdW": 5.07}, "tilt_of_each_tail_degrees": [33], "thickness_Å": 15.6, "gauche_bonds_within_the_cell's_tails": 0, "each_molecule's_bonds_to_the_face_Å": ["O–W 2.19, O–W 2.21, O–W 2.40"], "packings_relaxed_with_the_potential": 240, "DFT's_other_packings_above_it_eV_per_molecule": [0.0, 0.01, 0.04]}, {"molecules_per_nm²": 4.04, "area_per_molecule_Å²": 24.7, "molecules_in_the_cell": 2, "k_points": "4×9", "energy_of_the_equation_per_molecule_eV": {"rev-vdW-DF2": -3.62, "r²SCAN+rVV10": -3.84, "optB88-vdW": -4.07, "BEEF-vdW": -3.01}, "energy_per_area_in_rev-vdW-DF2_eV_per_nm²": -14.7, "change_of_work_function_eV": {"r²SCAN+rVV10": -3.21}, "work_function_of_the_clean_slab_eV": {"rev-vdW-DF2": 5.12, "r²SCAN+rVV10": 5.02, "optB88-vdW": 5.07, "BEEF-vdW": 5.07}, "tilt_of_each_tail_degrees": [41, 44], "thickness_Å": 14.2, "gauche_bonds_within_the_cell's_tails": 0, "each_molecule's_bonds_to_the_face_Å": ["O–W 2.18, O–W 2.23, O–W 2.44", "O–W 2.15, O–W 2.19, O–W 2.53"], "packings_relaxed_with_the_potential": 238, "DFT's_other_packings_above_it_eV_per_molecule": [0.01, 0.08, 0.15]}, {"molecules_per_nm²": 3.54, "area_per_molecule_Å²": 28.3, "molecules_in_the_cell": 1, "k_points": "7×9", "energy_of_the_equation_per_molecule_eV": {"rev-vdW-DF2": -3.62, "r²SCAN+rVV10": -3.83, "optB88-vdW": -4.1, "BEEF-vdW": -3.06}, "energy_per_area_in_rev-vdW-DF2_eV_per_nm²": -12.8, "change_of_work_function_eV": {"r²SCAN+rVV10": -2.08}, "work_function_of_the_clean_slab_eV": {"rev-vdW-DF2": 5.06, "r²SCAN+rVV10": 5.02, "optB88-vdW": 5.06, "BEEF-vdW": 5.05}, "tilt_of_each_tail_degrees": [51], "thickness_Å": 12.6, "gauche_bonds_within_the_cell's_tails": 0, "each_molecule's_bonds_to_the_face_Å": ["O–W 2.12, O–W 2.16"], "packings_relaxed_with_the_potential": 234, "DFT's_other_packings_above_it_eV_per_molecule": [0.19, 0.22]}], "between_the_densities": {"molecules_per_nm²_with_the_lowest_energy_per_molecule": {"rev-vdW-DF2": 4.72, "r²SCAN+rVV10": 4.72, "optB88-vdW": 4.72, "BEEF-vdW": 4.72}, "one_density_is_within_0.05_eV_of_the_lowest_in_every_method": true, "energy_of_each_added_molecule_eV": {"from 3.54 to 4.04 per nm²": {"rev-vdW-DF2": -3.7, "r²SCAN+rVV10": -3.9, "optB88-vdW": -3.9, "BEEF-vdW": -2.6}, "from 4.04 to 4.72 per nm²": {"rev-vdW-DF2": -4.7, "r²SCAN+rVV10": -5.1, "optB88-vdW": -5.3, "BEEF-vdW": -3.5}}, "note": "An added molecule's energy is a small difference between two layers, which magnifies their errors several times."}, "structure_of_one_layer": {"molecules_per_nm²": 4.72, "cell_Å": [[0.913, 5.162, 0.0], [-3.65, 2.581, 0.0], [0.0, 0.0, 42.0]], "atoms_Å": ["W -2.74 3.87 1.00 held", "W -1.83 5.16 3.24 held", "W -1.83 1.29 5.48", "W -0.91 2.59 7.68", "W 0.00 3.87 1.00 held", "W 0.00 0.00 3.24 held", "W -2.74 3.87 5.49", "W -1.83 5.16 7.66", "W -1.83 1.29 1.00 held", "W -0.91 2.58 3.24 held", "W 0.00 3.87 5.47", "W -3.64 2.59 7.73", "O -4.44 5.21 9.88", "P -3.41 4.19 10.40", "O -3.61 2.76 9.91", "O -1.96 4.83 10.04", "C -3.47 4.23 12.20", "C -4.77 3.68 12.80", "C -4.90 4.04 14.28", "C -6.18 3.53 14.94", "C -6.30 3.94 16.40", "C -7.57 3.43 17.09", "C -7.70 3.88 18.54", "C -8.96 3.36 19.23", "C -9.09 3.82 20.68", "C -10.34 3.25 21.36", "C -10.52 3.74 22.79", "O -11.71 3.12 23.31", "H -1.25 4.09 10.11", "H -3.34 5.30 12.47", "H -2.59 3.70 12.60", "H -4.80 2.58 12.67", "H -5.64 4.07 12.23", "H -4.02 3.67 14.83", "H -4.87 5.15 14.38", "H -6.21 2.42 14.86", "H -7.06 3.89 14.38", "H -5.42 3.59 16.96", "H -6.27 5.05 16.47", "H -8.46 3.77 16.52", "H -7.59 2.32 17.04", "H -6.81 3.54 19.11", "H -7.68 4.99 18.59", "H -9.85 3.68 18.66", "H -8.96 2.25 19.20", "H -8.19 3.53 21.25", "H -9.12 4.92 20.72", "H -10.29 2.15 21.37", "H -11.24 3.52 20.78", "H -10.61 4.84 22.81", "H -9.63 3.46 23.40", "H -11.93 3.54 24.17"]}, "run_times": ["rev-vdW-DF2 relaxation of a molecule in VASP, with the learned potential PET-MAD-S choosing the steps, 4 runs (41 atoms): 391 to 635 s each on 32 vCPUs (AMD EPYC).", "single points of a molecule in VASP, in rev-vdW-DF2, optB88-vdW, BEEF-vdW (41 atoms): 490 s on 32 vCPUs (AMD EPYC).", "single points of a molecule in VASP, in r²SCAN+rVV10 (41 atoms): 431 s on 32 vCPUs (AMD EPYC).", "rev-vdW-DF2 relaxation of a molecule in VASP, with the learned potential PET-MAD-S choosing the steps (2 atoms): 160 s on 8 vCPUs (AMD EPYC).", "single points of a molecule in VASP, in rev-vdW-DF2, optB88-vdW, BEEF-vdW (2 atoms): 206 s on 8 vCPUs (AMD EPYC).", "single points of a molecule in VASP, in r²SCAN+rVV10 (2 atoms): 183 s on 8 vCPUs (AMD EPYC).", "search over packings with the learned potential PET-MAD-S and D3, 12 runs (24 to 56 atoms): 120 to 342 s each on 16 vCPUs (AMD EPYC, Intel Xeon).", "rev-vdW-DF2 relaxation in VASP, with the learned potential PET-MAD-S choosing the steps, 13 runs (52 to 108 atoms): 1,052 to 3,435 s each on 32 vCPUs (AMD EPYC).", "rev-vdW-DF2 relaxation in VASP, with the learned potential PET-MAD-S choosing the steps, 9 runs (12 to 28 atoms): 599 to 3,917 s each on 16 vCPUs (AMD EPYC, Intel Xeon).", "single points in VASP, in rev-vdW-DF2, optB88-vdW, BEEF-vdW, 6 runs (52 to 108 atoms): 1,328 to 5,360 s each on 32 vCPUs (AMD EPYC, Intel Xeon).", "single points in VASP, in r²SCAN+rVV10, 6 runs (12 to 108 atoms): 2,674 to 9,532 s each on 32 vCPUs (AMD EPYC, Intel Xeon).", "single points in VASP, in rev-vdW-DF2, with spin, 3 runs (52 to 108 atoms): 703 to 1,286 s each on 32 vCPUs (AMD EPYC).", "single points in VASP, in rev-vdW-DF2, optB88-vdW, BEEF-vdW, 6 runs (12 to 28 atoms): 2,171 to 4,755 s each on 16 vCPUs (AMD EPYC).", "search over packings with the learned potential PET-MAD-S and D3, 6 runs (52 to 108 atoms): 205 to 897 s each on 32 vCPUs (AMD EPYC, Intel Xeon)."]}